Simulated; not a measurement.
{"reaction": "ScCp2Cl + SiH4 → Sc(SiH3)CpCl + CpH", "what": "Silylation in the gas: the SiH3 of SiH4 takes the place of Cp on Sc, and that leaves with its H.", "abbreviations": {"CpH": "cyclopentadiene, C5H6", "Cp": "cyclopentadienyl, C5H5"}, "about": "One reaction of two uncharged molecules in the gas. The first is a precursor for atomic layer or chemical vapour deposition, a fragment of one or the product of its earlier exchanges, and the other a co-reactant, etchant, by-product or radical that it may meet. Such reactions run where doses overlap, and are only analogues of those on a surface. The reaction was listed by rule, so the same pair may react faster in another way, and its molecules may never have been made. Each is taken as a monomer, though some, such as BH3 and many of Al's, dimerise. Formulas show which atoms are joined, and no multiple bonds.", "method": {"program": "PySCF 2.15.1, in Gaussian basis sets with density fitting. Elements beyond Kr have scalar-relativistic core potentials, and lighter ones no relativity.", "search": "The learned potential OrbMol-v2 searched each molecule's shapes, conformers and spins. It sought the path from random guesses with the bonds half made, and by drawing the free molecules together, and followed each saddle down on both sides. Isomers of one complex are taken to interconvert freely.", "structures": "The lowest few forms of each molecule and the lowest path's saddles were relaxed in ωB97X-D3(BJ), in def2-TZVP with def2-SVP on C and H. So were that path's intermediates, and the reactants' complex and the deepest one where the potential binds them by over 34 kJ/mol, in one whole spin. That functional also gave the harmonic vibrations (by finite differences), the dipoles, the Mayer bond orders and the Hirshfeld charges, whose free atoms are spherical, spin-restricted Hartree–Fock ones.", "energies": "Single points on those structures in def2-TZVPD, with no counterpoise correction. ωB97M-V is the main method, and each molecule has the spin that is lowest in it. Open shells are unrestricted, and so is a singlet saddle, pair's complex or molecule with a partly filled d shell, where ωB97X-D3(BJ) finds that lower. Those states were tested for stability only in that functional, from which the others start. The d⁰ molecules of Cr, Ru and Os were tested too, unless a doubt says otherwise, but are taken as open shells only where all four functionals prefer that by 8 kJ/mol or more, since exact exchange favours it. Other singlet molecules are restricted and untested. r²SCAN has no exact exchange, and usually puts barriers too low. Spin–orbit coupling is left out, but for the levels of free O, OH and halogen atoms, which are from separate first-order PBE0 runs in our DFT code.", "thermal_terms": "Ideal gases at 1 bar, of rigid rotors with unscaled harmonic vibrations, each in one conformer. The entropy of modes under about 100 cm⁻¹ is damped by Grimme's formula. All the methods share these terms.", "rates": "Transition-state theory from the free reactants over each saddle, with Eckart's tunnelling. That is in series with their meeting, as hard spheres 5 Å across, and with the products' parting, by detailed balance with such a meeting (or for a single product, with its falling apart at kT/h). They're forward rates, in the limit of high pressure, with any complex in a steady state. An error of 10 kJ/mol changes one eightfold at 300 °C. The shared entropies' error can be tenfold too, and isn't in the spread."}, "known_errors": ["Against measurements on small molecules, ωB97M-V missed three of our five marks. Its reaction enthalpies are off by 7 kJ/mol on average (8%) in 27 cases with no transition metal, which passed, and by 20 (24%) in 14 with one, which missed. Its 16 rates of abstraction are off threefold on average, which passed. Its 12 other rates are off twentyfold, and their changes between like cases by 106%, which missed. The worst are its only two of transition metals: Ti(NMe2)4 with NH3 is ten million times too slow, for no known reason, and Fe(CO)4 with H2, which changes spin, 20,000 times too fast. Its 20 activation energies are off by 7 kJ/mol (42%), which missed. In that order CCSD(T), which lacks that Ti case, is off by 6%, 16%, elevenfold, eightfold and 21%. Four more cases have no calculated rate. Nearly all the rates are of silanes and germanes, and none is of Mo, W, Ru, Rh or Ir, nor of an exchange between centres, a silylation, an addition to an oxo or a transfer of O.", "In 47 random cases with a rate, most of them small, a separate search from other random starts gave one over ten times higher in 1 (2%), by 300,000 times, and over ten times lower in 2.", "DFT refines only the potential's lowest saddle for a stage, unless that fails. "], "molecules": {"ScCp2Cl": {"spin": "singlet", "reacting_bonds": ["Sc–C 2.44 Å, order 0.37; summed over that group's 5 donor atoms, 1.82"], "charges_e": ["Sc +0.44"], "dipole_D": 3.62, "symmetry_number": 1}, "SiH4": {"spin": "singlet", "reacting_bonds": ["H–Si 1.48 Å, order 0.96"], "dipole_D": 0.0, "symmetry_number": 12}, "Sc(SiH3)CpCl": {"spin": "singlet", "reacting_bonds": ["Sc–Si 2.69 Å, order 0.90"], "charges_e": ["Sc +0.50"], "dipole_D": 3.96, "symmetry_number": 1}, "CpH": {"spin": "singlet", "reacting_bonds": ["H–C 1.11 Å, order 0.92"], "dipole_D": 0.49, "symmetry_number": 2}}, "reaction_enthalpy_at_298_K_kJ_mol": {"ωB97M-V": 217.8, "PW6B95-D3(BJ)": 221.3, "PBE0-D3(BJ)": 206.6, "r²SCAN-D4": 218.5, "range": "14.7 kJ/mol, 7% of their mean size", "signs": "agree"}, "of_which_zero_point_kJ_mol": 1.4, "ωB97M-V_reaction_free_energy_at_1_bar_kJ_mol": {"100 °C": 200.3, "200 °C": 196.0, "300 °C": 191.8, "400 °C": 187.7}, "paths": [{"whole_spin": "singlet", "tries": 160, "path": "The lowest found. A lower one may exist.", "stages": [{"saddle_between": "the reactants' complex and the products' complex, by descents in DFT", "imaginary_mode_cm-1": "176i", "enthalpy_over_the_free_reactants_at_298_K_kJ_mol": {"ωB97M-V": 145.0, "PW6B95-D3(BJ)": 129.2, "PBE0-D3(BJ)": 117.3, "r²SCAN-D4": 115.9, "range": "29.1 kJ/mol, 23% of their mean size", "signs": "agree"}, "of_which_zero_point_kJ_mol": 5.0, "entropy_at_298_K_J_mol_K": -158.8, "parting": ["Sc–C 2.53 Å, order 0.20; summed over that group's 5 donor atoms, 1.15", "H–Si 2.15 Å, order 0.19"], "forming": ["Sc–Si 2.72 Å, order 0.73", "H–C 1.20 Å, order 0.66"], "other_bonds_between_the_two": ["Sc–H 2.07 Å, order 0.13"], "charge_on_the_first_reactants_atoms_e": 0.15, "structure_Å": "Sc 0.00 0.00 0.00; C 1.78 -1.54 0.70; H 2.74 -1.15 1.03; C 1.43 -1.88 -0.64; H 2.09 -1.82 -1.50; C 0.09 -2.35 -0.64; H -0.48 -2.65 -1.51; C -0.38 -2.32 0.69; H -1.39 -2.58 1.01; C 0.65 -1.80 1.52; H 0.59 -1.67 2.60; C 0.94 1.30 2.11; H 1.42 0.74 2.91; C 1.57 1.84 1.02; H 2.63 1.78 0.78; C 0.55 2.46 0.14; H 0.77 3.43 -0.34; C -0.72 2.31 0.88; H -1.69 2.66 0.52; C -0.49 1.57 2.01; H -1.24 1.25 2.73; Cl -2.23 0.10 -0.79; Si 0.82 0.49 -2.55; H 0.37 -0.68 -3.35; H 2.31 0.56 -2.71; H 0.53 1.81 -0.87; H 0.32 1.70 -3.28"}], "lowest_complexes_found": [{"what": "the products' complex", "enthalpy_over_the_free_reactants_at_298_K_kJ_mol": {"ωB97M-V": 122.6, "PW6B95-D3(BJ)": 119.4, "PBE0-D3(BJ)": 111.7, "r²SCAN-D4": 117.3, "range": "10.9 kJ/mol, 9% of their mean size", "signs": "agree"}, "entropy_at_298_K_J_mol_K": -136.0, "parting": ["Sc–C 2.65 Å, order 0.23; summed over that group's 5 donor atoms, 0.86", "H–Si 3.22 Å, order 0.00"], "forming": ["Sc–Si 2.68 Å, order 0.85", "H–C 1.10 Å, order 0.89"], "charge_on_the_first_reactants_atoms_e": 0.21}]}], "rates": {"°C": [100, 200, 300, 400], "log10_rate_constant_cm3_per_molecule_and_s": {"ωB97M-V": [-37.5, -31.2, -27.7, -25.5], "PW6B95-D3(BJ)": [-38.0, -31.5, -27.2, -24.5], "PBE0-D3(BJ)": [-36.0, -29.8, -25.9, -23.5], "r²SCAN-D4": [-37.6, -31.2, -26.9, -24.1], "range": [2.0, 1.7, 1.8, 2.0]}, "ωB97M-V_log10_chance_per_collision": [-28.2, -21.9, -18.4, -16.2], "ωB97M-V_limited_at_300_°C_by": "a saddle", "ωB97M-V_tunnelling_factor_at_the_highest_saddle": [1.0, 1.0, 1.0, 1.0]}, "run_times": ["search over shapes, conformers and spins, with the learned potential OrbMol-v2, 4 runs (5 to 22 atoms): 13 to 123 s each on 4 vCPUs (AMD EPYC, Intel Xeon).", "ωB97X-D3(BJ) relaxations and vibrations, and single points in four functionals, in PySCF, 2 runs (16 to 22 atoms): 787 to 3,565 s each on 8 vCPUs (AMD EPYC).", "ωB97X-D3(BJ) relaxations and vibrations, and single points in four functionals, in PySCF, 2 runs (5 to 11 atoms): 24 to 154 s each on 4 vCPUs (AMD EPYC).", "search for a reaction's path, with the learned potential OrbMol-v2, 2 runs (27 atoms): 896 to 1,530 s each on 16 vCPUs (AMD EPYC, Intel Xeon).", "ωB97X-D3(BJ) saddle search and vibrations, and single points in four functionals, in PySCF (27 atoms): 5,586 s on 16 vCPUs (AMD EPYC).", "ωB97X-D3(BJ) relaxation of a complex, its vibrations, and single points in four functionals, in PySCF (27 atoms): 3,736 s on 16 vCPUs (Intel Xeon)."]}